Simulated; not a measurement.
{"material": "P6₃/mmc MoTe₂(0001) on R-3m KPrO₂(0001)", "family": "junctions of semiconductors and insulators", "design": {"substrate": "KPrO2", "film": "MoTe2", "fit": 1}, "method": "One abrupt interface between two stoichiometric slabs in vacuum, at 0 K, with the film strained to the substrate. Indices are on the axes of each space group's standard setting. Each crystal was relaxed beforehand in r²SCAN+rVV10 in VASP. The learned potential PET-MAD ranked its faces and endings, and with D3 chose the arrangement, and but for magnetic metals and some other magnets set the film's thinning and inner displacements and each slab's far face, which DFT holds as they are. r²SCAN+rVV10 in our DFT code (PAW, 480 eV, dipole correction) relaxed up to 6 Å on each side of the interface, and the same atoms of each slab alone, for up to three pairs of endings. The values are those of the pair with the highest work of separation less the cost of its two cuts, which is the potential's less what the bare slabs gain in DFT. Band edges are those of the unstrained bulk crystals in HSE06, plus any spin–orbit shift from r²SCAN in VASP, lined up by the atoms' potentials in each slab's middle, and followed to the interface along any field there.", "check_against_measurements": {"summary": "The valence offsets were compared with published measurements on 103 pairs, whatever face was measured, and the conduction offsets on 40, many of them derived from measured gaps. They were 0.91 and 0.93 eV off (root mean square). Half of the valence offsets were within 0.38 eV, but 19 missed by over 1 eV, and the worst by 3.9 eV. Sorted afterwards, those with a face that is said to be made neutral by a partly filled plane, or with a warning of a field, did no better than predicting no change, and those with a gap of over 6 eV were about 1.2 eV off. The work and the dipole are unchecked. About a fifth of the library was added after this comparison: most of its magnets, ordered alloys and semimetals, every crystal of over 24 atoms, and those with Pr, Nd or a noble gas.", "properties": {"valence offset": {"bar": "missed, with a mean error in a change of 0.92 eV, against a bar of 0.35 and 1.76 for predicting no change", "least_change_taken_as_resolved": "0.95 eV"}, "conduction offset": {"bar": "missed, with a mean error in a change of 0.70 eV, against a bar of 0.35 and 1.42 for predicting no change", "least_change_taken_as_resolved": "0.95 eV"}}}, "warnings": ["The 4f electrons of Pr are held in the core, as for a trivalent atom, by pslibrary's PAW files with an added f projector that was set by agreement with VASP.", "In real KPrO₂, 4f levels can lie inside this gap, which may then be narrower by over 1 eV, with a higher valence edge, and neither code has them.", "Nothing tests how far the two crystals would react in time, or whether this interface could be grown. Other faces, endings or oxygen contents can give very different values."], "caution": "Some of these results are doubtful; see the notes after them.", "substrate": {"formula": "KPrO2", "space_group": "R-3m", "lattice_lengths_A": [3.647, 3.647, 18.618], "face": "(0001)", "cells_in_the_ending": 2, "outer_planes_before_relaxing": "K, O₂ at 1.9 Å", "on_the_relaxed_bare_face": "each element's outermost atom lies at a depth of 0.0 Å for K, 1.5 Å for O and 2.7 Å for Pr", "hse06_gap_eV": 5.02, "r2scan_rvv10_gap_without_spin_orbit_coupling_eV": 4.01, "spin_orbit_coupling_included": true, "bare_ionisation_energy_eV": 2.59, "bare_electron_affinity_eV": -2.43}, "film": {"formula": "MoTe2", "space_group": "P6_3/mmc", "lattice_lengths_A": [3.546, 3.546, 14.239], "face": "(0001)", "cells_in_the_ending": 1, "outer_planes_before_relaxing": "Te, Mo at 1.8 Å", "on_the_relaxed_bare_face": "each element's outermost atom lies at a depth of 0.0 Å for Te and 1.8 Å for Mo", "note": "The lattice lengths are the unstrained crystal's, and the bare levels the strained film's.", "hse06_gap_eV": 1.21, "r2scan_rvv10_gap_without_spin_orbit_coupling_eV": 0.9, "spin_orbit_coupling_included": true, "bare_ionisation_energy_eV": 5.23, "bare_electron_affinity_eV": 4.02}, "fit": "2 cells of MoTe₂(0001) on 2 of KPrO₂(0001), with [11-20] along [11-20], in 23.0 Å² and 48 atoms; the film is strained by +2.9% and +2.9% in the plane and −1.8% along its normal", "values": {"valence_offset_eV": -0.25, "conduction_offset_eV": -4.06, "work_of_separation_J_per_m2": 0.29, "shortest_distance_across_A": 3.71, "interface_dipole_eV": 2.39, "alignment": "staggered (type II), with the lower conduction edge in MoTe₂ and the higher valence edge in KPrO₂"}, "standard_errors": {}, "definitions": {"valence_offset_eV": "The film's valence edge less the substrate's.", "conduction_offset_eV": "The film's conduction edge less the substrate's.", "work_of_separation_J_per_m2": "The energy to part the interface into two relaxed slabs, with the film still strained.", "shortest_distance_across_A": "The shortest distance between an atom of the substrate and one of the film.", "interface_dipole_eV": "How far joining raises the film's levels against the substrate's, from where a common vacuum level puts them."}, "search": ["the learned potential PET-MAD, with D3's dispersion, relaxed 32 placings, and has a work of separation of 0.67 J/m² for this one", "KPrO₂(0001) is made neutral by a partly filled outer plane, and ends, before relaxing and in 2 cells of its face, in K, O₂ at 1.9 Å", "MoTe₂ ends, before relaxing and in one cell of its face, in Te, Mo at 1.8 Å", "the potential has no spin, and was given La in place of Pr"], "other_endings": [], "bonding": "shortest distance across 3.71 Å (Te–K, the film's atom first); contacts within 1.17 times their covalent radii and 0.7 Å of both atoms' shortest: Te–K 13.0 per nm² at 3.71–3.75 Å", "structure": {"cell_A": [[-1.824, 3.158, 0.0], [-5.471, -3.158, 0.0], [0.0, 0.0, 60.48]], "symbols": "K O O Pr Pr O O K K O O Pr Pr O O K K O O Pr Pr O O K Te Mo Te Te Mo Te Te Mo Te Te Mo Te Te Mo Te Te Mo Te Te Mo Te Te Mo Te", "substrate_atoms": 24, "positions_from_the_learned_potential_A": [[-3.82, -0.1, 7.5], [-5.42, -1.02, 9.27], [-1.94, -1.12, 9.08], [-1.82, 1.06, 10.23], [-3.66, -2.11, 10.49], [-3.61, 0.03, 11.64], [-1.89, 3.12, 11.56], [-1.82, -1.05, 13.47], [-5.47, -1.05, 13.47], [-3.65, -2.11, 15.36], [-1.82, 1.05, 15.36], [-5.47, -3.16, 16.57], [-3.65, 0.0, 16.57], [-1.82, -1.05, 17.79], [-5.47, -1.05, 17.79], [-1.82, 1.05, 19.68], [-3.65, -2.11, 19.68], [-3.68, -0.02, 21.44], [-5.41, -3.12, 21.53], [-5.48, -1.06, 22.89], [-3.64, 2.1, 22.63], [-1.89, 1.02, 23.8], [-5.36, 1.11, 23.98], [-3.44, 0.11, 25.7], [-7.06, 0.1, 52.98], [-1.59, 1.16, 51.22], [-7.06, 0.1, 49.46], [-1.59, 1.16, 46.09], [-7.06, 0.11, 44.33], [-1.59, 1.16, 42.56], [-7.06, 0.11, 39.1], [-1.59, 1.16, 37.34], [-7.06, 0.11, 35.57], [-1.59, 1.17, 32.2], [-7.07, 0.11, 30.43], [-1.58, 1.17, 28.67], [-3.41, 0.1, 52.98], [-5.24, 1.16, 51.22], [-3.42, 0.1, 49.46], [-5.24, 1.16, 46.09], [-3.41, 0.11, 44.33], [-5.24, 1.16, 42.56], [-3.41, 0.11, 39.1], [-5.23, 1.16, 37.34], [-3.41, 0.11, 35.57], [-5.24, 1.17, 32.19], [-3.4, 0.12, 30.43], [-5.24, 1.16, 28.69]], "relaxed_positions_A": [[-3.82, -0.1, 7.5], [-5.42, -1.02, 9.27], [-1.94, -1.12, 9.08], [-1.82, 1.06, 10.23], [-3.66, -2.11, 10.49], [-3.61, 0.03, 11.64], [-1.89, 3.12, 11.56], [-1.82, -1.05, 13.47], [-5.47, -1.05, 13.47], [-3.65, -2.11, 15.36], [-1.82, 1.05, 15.36], [-5.47, -3.16, 16.57], [-3.65, 0.0, 16.57], [-1.82, -1.05, 17.79], [-5.47, -1.05, 17.79], [-1.82, 1.05, 19.68], [-3.65, -2.11, 19.68], [-3.69, -0.03, 21.49], [-5.4, -3.12, 21.59], [-5.48, -1.06, 22.91], [-3.64, 2.11, 22.65], [-1.9, 1.01, 23.85], [-5.35, 1.12, 24.03], [-3.48, 0.09, 25.64], [-7.06, 0.11, 53.06], [-1.59, 1.16, 51.3], [-7.06, 0.11, 49.54], [-1.59, 1.16, 46.16], [-7.06, 0.11, 44.4], [-1.59, 1.17, 42.63], [-7.06, 0.12, 39.18], [-1.59, 1.17, 37.41], [-7.06, 0.11, 35.64], [-1.59, 1.17, 32.22], [-7.07, 0.11, 30.46], [-1.59, 1.17, 28.7], [-3.41, 0.11, 53.06], [-5.24, 1.16, 51.3], [-3.42, 0.11, 49.54], [-5.24, 1.16, 46.16], [-3.41, 0.11, 44.4], [-5.24, 1.17, 42.63], [-3.41, 0.12, 39.18], [-5.23, 1.17, 37.41], [-3.41, 0.11, 35.64], [-5.24, 1.17, 32.21], [-3.41, 0.12, 30.46], [-5.24, 1.17, 28.72]], "largest_force_eV_per_A": 0.018}, "notes_on_the_results": {"warnings": ["Alone, the slab of KPrO₂ has states deep in its gap, as a face that isn't fully reconstructed does. Its bare levels, the dipole and the work may therefore be far from a real surface's, and so may the line-up where the crystals hardly bond."]}, "run_times": ["structure search with the learned potential PET-MAD and D3 (48 atoms): 75 s on 16 vCPUs (AMD EPYC).", "r²SCAN+rVV10 potentials and edges of a bulk crystal in our DFT code, 2 runs (4 to 6 atoms): 4 to 7 s each on 16 vCPUs (AMD EPYC).", "HSE06 band edges of a bulk crystal in our DFT code (4 atoms): 38 s on 16 vCPUs (AMD EPYC).", "HSE06 band edges of a bulk crystal in our DFT code (6 atoms): 31 s on 16 vCPUs (Intel Xeon).", "r²SCAN+rVV10 relaxation of a slab in our DFT code, 3 runs (24 to 48 atoms): 36 to 523 s each on 16 vCPUs (AMD EPYC).", "r²SCAN+rVV10 single point of a slab in our DFT code, 3 runs (24 to 48 atoms): 11 to 126 s each on 16 vCPUs (AMD EPYC)."]}